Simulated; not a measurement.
{"property": "cleavage with guests", "host": "TaN", "host_structure": "WC-type", "plane": "(1 0 -1 0)", "guest": "P on N sites", "coverage": "2.95 per nm², which is 1 in 4 of the plane's own cells", "series": ["The cleavage of WC-type TaN on (1 0 -1 0), with guests on N sites, 1 in 4 cells", "The cleavage of WC-type TaN on (1 0 -1 0), with P on N sites"], "definition": "The guests lie in an ordered sheet at the cut. The work of separation is the energy to part the crystal at a cut, per unit area, and so is the sum of the two new faces' energies. The rigid one moves the two sides apart with no atom relaxed, and the traction is its slope with the opening. The relaxed work's change for each guest is the guest's energy on the new face less that in the crystal, which is the segregation energy in Rice and Wang's theory of embrittlement. A negative one weakens the crystal. The number of guests is fixed, as in a fast fracture, and every cell is neutral. The relaxed work takes them from their lowest form in the crystal to their lowest on a face, and the rigid one parts the crystal as it has relaxed around them. The rigid values are those of one cut. The cut one layer further along, or one that leaves the guests on the other half, can be weaker. Other defects of the same atoms in the crystal, such as an interstitial guest beside a vacancy, weren't searched, and may be lower. The z axis is the plane's normal, so a slab's upper face is (1 0 -1 0).", "method": "r²SCAN in VASP 6.6.1 (a patched build), on 40 sites that are 12.7 Å thick, in a cell of 5.87 × 6.47 Å at 63°, with about 12.5 Å of vacuum once they're apart. The learned potential PET-MAD ranked the plane's cuts, of which r²SCAN's lowest was taken, and searched the clean faces for a reconstruction in this cell. It then relaxed the guest from the faces' outermost N sites, and from each sort of N site in the crystal, in 34 relaxations. r²SCAN relaxed the lowest forms, and every value and structure here is DFT's. In the crystal the plane's lattice and the cell's lean were held, and its height relaxed on the coarser mesh, so the traction at no opening isn't quite zero. The guest was given no moment of its own in its relaxations. In the guest's relaxations, the host's own atoms were given moments only on a face whose clean form has some. Proposed forms in which a layer peels off were left out, since in a metastable crystal they begin another phase. So were clean faces on which the search's heat or hard shakes had put an atom on another element's site, or sunk one metal below another, which takes diffusion. The slab's middle, with 8 of its atoms, was held as in the crystal. The rest was relaxed on 16 k-points, and the energy is on 48 k-points, with Methfessel–Paxton smearing of 0.2 eV and, where its faces differ, a dipole correction. A relaxation had that only if the slab has a gap and its two vacuum levels differ by over 1 eV. The closed cell has the same points in the plane, and its cut was opened by lengthening its third vector, with fewer points along that as it opens, which can move the curve's tail by up to 3% of the work. All values are from plane waves to 600 eV and the PAW datasets Ta_sv_GW, N_GW_new and P_h. Stresses were corrected for the basis's Pulay stress. Moments, parallel on each face, were tried on any d elements among the atoms that lose bonds, and then also on any C or N that loses about three or more. A magnetic state is given if it's over 4 meV lower, so where moments are just setting in, a traction can be too high by a few per cent of the peak. PBEsol, RPBE and r²SCAN+rVV10 repeated the key energies, and the traction at r²SCAN's peak, as single points on its structures, strained to their own lattices, but for r²SCAN+rVV10, which is on r²SCAN's. The other functionals had the starting moments of r²SCAN's magnetic states, and tried no others. Bader's charges are from critic2. Neighbours are listed out to 2.72 Å, or to 1.22 times the nearest one's distance if that is more, and gaps are those on the k-mesh. There is no spin–orbit coupling, zero-point motion or temperature.", "known_errors": "Values of this sort haven't been checked against measurements. In a few tests, a finer k-mesh, a thicker slab or single points in a second code, our DFT code, moved a guest's change in the relaxed work by about 0.01 eV, or under 1% of its cell's work. A harder search of 9 random cases moved none by over 0.01 eV. Those forms are included, but a face, or a guest on a site, may have a lower one too. The changes in the rigid work and the traction depend far more on the guest's form, and on how it lies to the cut: with N in AlN, two equally low forms give the first as 0.0 and −1.0 eV. ", "doubts": ["Some of these results are doubtful; see the notes after them."], "change_in_the_relaxed_work_eV_per_guest": {"r2SCAN": -2.14, "PBEsol": -1.98, "RPBE": -1.83, "r2SCAN+rVV10": -2.17}, "agreement_on_that_change": "The methods agree on the sign. They span 0.34 eV, or 17% of their mean size.", "change_in_the_relaxed_work_percent": {"r2SCAN": -24.3, "PBEsol": -22.5, "RPBE": -29.2, "r2SCAN+rVV10": -20.7}, "change_in_the_rigid_work_eV_per_guest": {"r2SCAN": null, "PBEsol": -0.92, "RPBE": -0.88, "r2SCAN+rVV10": null}, "change_in_the_peak_traction_percent": {"r2SCAN": -5.3, "PBEsol": -5.4, "RPBE": -5.6, "r2SCAN+rVV10": -5.1}, "agreement_on_the_traction's_change": "The methods agree on the sign. They span 0.5 percentage points, or 9% of their mean size.", "relaxed_work_of_separation_J_per_m2": {"with_guests": {"r2SCAN": 3.16, "PBEsol": 3.25, "RPBE": 2.06, "r2SCAN+rVV10": 3.91}, "clean": {"r2SCAN": 4.17, "PBEsol": 4.2, "RPBE": 2.92, "r2SCAN+rVV10": 4.94}}, "peak_traction_GPa": {"with_guests": {"r2SCAN": 59.6, "PBEsol": 59.5, "RPBE": 52.2, "r2SCAN+rVV10": 61.7}, "clean": {"r2SCAN": 62.9, "PBEsol": 63.0, "RPBE": 55.3, "r2SCAN+rVV10": 65.0}}, "cut": {"bonds_broken_in_the_cell": "8 Ta–N of 2.23 Å", "outermost_atoms": "4 N on the upper face and 4 Ta on the lower", "gap_between_its_atomic_planes_ang": 1.7}, "perfect_crystal_r2SCAN": {"space_group": "P-6m2 (187)", "conventional_cell_to_which_the_indices_refer": {"a_ang": 2.936, "c_ang": 2.885, "gamma": 120.0}, "atoms": [{"element": "Ta", "neighbours_ang": "6 N at 2.226", "bader_charge_e": 1.64}, {"element": "N", "neighbours_ang": "6 Ta at 2.226", "bader_charge_e": -1.64}]}, "guest_in_the_crystal_r2SCAN": {"distance_from_the_cut's_middle_ang": 1.8, "neighbours_ang": "6 Ta at 2.330", "bader_charge_e": -1.28, "expansion_along_the_normal_ang": 0.16, "starts_on_the_coarser_mesh": [{"start": "one of the search's", "ended": "as the one given"}], "structure": {"cell_ang": [[0.0, -5.872, 0.0], [5.769, -2.936, 0.0], [0.0, -1.468, 12.876]], "atoms_ang": ["Ta 0.040 -1.528 0.802", "Ta -0.013 -2.936 3.440", "N -1.442 -1.472 4.343", "Ta -0.001 -4.399 6.037", "N -1.442 -2.936 6.885", "Ta 0.000 -5.873 8.580", "N -1.442 -4.404 9.423", "Ta -0.004 -7.339 11.136", "N -1.442 -5.855 11.975", "Ta 2.844 -1.408 0.802", "N 1.457 0.000 1.734", "Ta 2.837 -2.936 3.542", "N 1.442 -1.468 4.330", "Ta 2.886 -4.409 6.037", "N 1.443 -2.936 6.883", "Ta 2.884 -5.870 8.582", "N 1.446 -4.404 9.429", "Ta 2.886 -7.340 11.117", "N 1.442 -5.872 11.965", "Ta 5.809 -1.408 0.802", "N 4.327 0.000 1.683", "Ta 5.817 -2.936 3.542", "N 4.327 -1.465 4.343", "Ta 5.768 -4.409 6.037", "N 4.327 -2.936 6.887", "Ta 5.770 -5.870 8.582", "N 4.327 -4.403 9.434", "Ta 5.767 -7.340 11.117", "N 4.327 -5.888 11.975", "Ta 8.613 -1.528 0.802", "N 7.196 0.000 1.734", "Ta 8.667 -2.936 3.440", "N 7.211 -1.468 4.330", "Ta 8.655 -4.399 6.037", "N 7.211 -2.936 6.883", "Ta 8.654 -5.873 8.580", "N 7.208 -4.404 9.429", "Ta 8.658 -7.339 11.136", "N 7.212 -5.872 11.965", "P -1.442 0.000 1.745"]}}, "guest_on_a_face_r2SCAN": {"face": "lower", "height_over_the_host's_outermost_atom_ang": 1.13, "neighbours_ang": "4 Ta at 2.556", "bader_charge_e": -1.16, "work_function_eV": {"upper_face": 5.45, "lower_face": 4.59}, "starts_on_the_coarser_mesh": [{"start": "one of the search's", "ended": "as the one given"}, {"start": "one of the search's", "energy_eV": 0.09, "face": "upper", "height_over_the_host's_outermost_atom_ang": 0.86, "neighbours_ang": "4 Ta at 2.541, 2 N at 3.048, 2 N at 3.066"}], "structure": {"cell_ang": [[0.0, -5.872, 0.0], [5.769, -2.936, 0.0], [0.0, 0.0, 23.5]], "atoms_ang": ["Ta 1.453 -1.486 6.412", "Ta 0.000 -2.936 8.749", "N -1.437 -1.471 9.650", "Ta 0.000 -4.404 11.335", "N -1.443 -2.936 12.183", "Ta 0.000 -5.872 13.891", "N -1.443 -4.404 14.728", "Ta 0.000 -7.340 16.488", "N -1.443 -5.872 17.086", "Ta 4.315 -1.451 6.412", "N 2.922 -0.001 6.057", "Ta 2.883 -2.936 8.773", "N 1.437 -1.471 9.650", "Ta 2.884 -4.404 11.335", "N 1.442 -2.936 12.183", "Ta 2.884 -5.872 13.890", "N 1.442 -4.404 14.728", "Ta 2.884 -7.340 16.487", "N 1.442 -5.872 17.086", "Ta 7.223 -1.451 6.412", "N 5.769 -0.001 6.126", "Ta 5.769 -2.936 8.766", "N 4.332 -1.466 9.650", "Ta 5.769 -4.404 11.335", "N 4.327 -2.936 12.183", "Ta 5.769 -5.872 13.888", "N 4.327 -4.405 14.728", "Ta 5.769 -7.341 16.488", "N 4.327 -5.872 17.085", "Ta 10.084 -1.486 6.412", "N 8.615 -0.001 6.057", "Ta 8.655 -2.936 8.773", "N 7.206 -1.466 9.650", "Ta 8.653 -4.404 11.335", "N 7.211 -2.936 12.183", "Ta 8.654 -5.872 13.890", "N 7.211 -4.405 14.728", "Ta 8.653 -7.340 16.487", "N 7.211 -5.872 17.085", "P 0.000 -0.001 4.924"]}}, "clean_slab_r2SCAN": {"work_function_eV": {"upper_face": 5.45, "lower_face": 3.86}, "largest_move_from_the_crystal's_sites_ang": 1.84}, "rigid_opening_with_guests_r2SCAN": {"columns": ["opening_ang", "energy_J_per_m2", "traction_GPa"], "rows": ["0 | 0.0 | -0.08", "0.25 | 0.702 | 48.3", "0.45 | 1.809 | 59.2", "0.51 | 2.166 | 59.6", "0.65 | 2.989 | 57.2", "0.9 | 4.274 | 44.3", "1.4 | 5.73 | 15.9", "2.2 | 6.261 | 2.35", "apart | 6.466 | –"]}, "rigid_opening_clean_r2SCAN": {"columns": ["opening_ang", "energy_J_per_m2", "traction_GPa", "largest_moment_muB"], "rows": ["0 | 0.0 | 0.01 | –", "0.25 | 0.727 | 50.0 | –", "0.45 | 1.879 | 62.3 | –", "0.51 | 2.256 | 62.9 | –", "0.65 | 3.128 | 60.9 | –", "0.9 | 4.535 | 50.7 | –", "1.4 | 6.119 | 12.6 | 0.72", "2.2 | 6.695 | 3.99 | 0.78", "apart | 6.938 | – | 0.2"]}, "notes_on_the_results": {"doubts": ["From either of two starts, a single point for PBEsol's value kept under half the moments of the state that it repeats, so it may be another magnetic state's.", "From either of two starts, a single point for RPBE's value kept under half the moments of the state that it repeats, so it may be another magnetic state's.", "r²SCAN gave the host's atoms at the faces moments of up to 0.2 μB, though the crystal isn't a magnet. It tends to overstate metals' magnetism.", "Even in the plane's own cell, the clean faces are a reconstruction that the search found, and which may need heat to form. Relaxed as they were cut, their work without spin is 1.98 J/m², or 48%, higher.", "The guest's site in the crystal loses no whole bond at this cut, so the guest changes the rigid work and the traction only indirectly.", "In r²SCAN, with or without rVV10, the rigid cut's Ta face has several magnetic orders, and the cuts with and without the guest needn't be in the same one, so those two changes in the rigid work aren't given."]}, "run_times": ["r²SCAN relaxation of the crystal, in VASP (2 atoms): 229 s on 16 vCPUs (AMD EPYC).", "a search of cuts and their faces on the learned potential PET-MAD (10 atoms): 109 s on 16 vCPUs (AMD EPYC).", "r²SCAN relaxation of a slab, in VASP, 2 runs (10 atoms): 263 to 290 s each on 16 vCPUs (AMD EPYC).", "r²SCAN trial of moments, in VASP (10 atoms): 219 s on 16 vCPUs (AMD EPYC).", "r²SCAN relaxation of a slab, from a shake, in VASP (10 atoms): 478 s on 16 vCPUs (AMD EPYC).", "a search of faces in a wider cell on the learned potential PET-MAD (40 atoms): 562 s on 16 vCPUs (AMD EPYC).", "r²SCAN relaxation of a slab, in VASP, 3 runs (40 atoms): 622 to 1,697 s each on 32 vCPUs (AMD EPYC, Intel Xeon).", "r²SCAN trial of moments, in VASP (40 atoms): 1,871 s on 32 vCPUs (Intel Xeon).", "r²SCAN relaxation of a slab, from a shake, in VASP (40 atoms): 2,639 s on 32 vCPUs (AMD EPYC).", "a search of a guest's sites on the learned potential PET-MAD (40 atoms): 122 s on 16 vCPUs (AMD EPYC).", "r²SCAN single point of the closed cell, in VASP, 3 runs (40 atoms): 424 to 865 s each on 32 vCPUs (AMD EPYC).", "r²SCAN single point of a slab, in VASP, 4 runs (40 atoms): 1,866 to 6,333 s each on 32 vCPUs (AMD EPYC).", "r²SCAN single point of a partly opened cut, in VASP, 14 runs (40 atoms): 782 to 4,632 s each on 32 vCPUs (AMD EPYC, Intel Xeon).", "PBEsol relaxation of the crystal, in VASP (2 atoms): 56 s on 16 vCPUs (AMD EPYC).", "PBEsol single point of the closed cell, in VASP, 2 runs (40 atoms): 554 to 699 s each on 32 vCPUs (AMD EPYC, Intel Xeon).", "PBEsol single point of a slab, in VASP, 5 runs (40 atoms): 795 to 2,892 s each on 32 vCPUs (AMD EPYC).", "PBEsol single point of a partly opened cut, in VASP, 2 runs (40 atoms): 605 to 984 s each on 32 vCPUs (AMD EPYC, Intel Xeon).", "RPBE relaxation of the crystal, in VASP (2 atoms): 53 s on 16 vCPUs (AMD EPYC).", "RPBE single point of the closed cell, in VASP, 2 runs (40 atoms): 693 to 761 s each on 32 vCPUs (AMD EPYC).", "RPBE single point of a slab, in VASP, 5 runs (40 atoms): 894 to 4,256 s each on 32 vCPUs (AMD EPYC, Intel Xeon).", "RPBE single point of a partly opened cut, in VASP, 2 runs (40 atoms): 879 to 906 s each on 32 vCPUs (Intel Xeon).", "r²SCAN+rVV10 single point of the closed cell, in VASP, 2 runs (40 atoms): 908 to 1,363 s each on 32 vCPUs (AMD EPYC, Intel Xeon).", "r²SCAN+rVV10 single point of a slab, in VASP, 4 runs (40 atoms): 2,215 to 3,466 s each on 32 vCPUs (AMD EPYC, Intel Xeon).", "r²SCAN+rVV10 single point of a partly opened cut, in VASP, 2 runs (40 atoms): 751 to 1,014 s each on 32 vCPUs (Intel Xeon).", "r²SCAN relaxation of the crystal with its guest, in VASP, 2 runs (40 atoms): 1,246 to 1,538 s each on 32 vCPUs (AMD EPYC)."]}